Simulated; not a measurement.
{"reaction": "Mo(OH)3F3 + H2O → Mo(OH)4F2 + HF", "what": "Protolysis in the gas: the OH of H2O takes the place of F on Mo, and that leaves with its H.", "about": "One reaction of two uncharged molecules in the gas. The first is a precursor for atomic layer or chemical vapour deposition, a fragment of one or the product of its earlier exchanges, and the other a co-reactant, etchant, by-product or radical that it may meet. Such reactions run where doses overlap, and are only analogues of those on a surface. The reaction was listed by rule, so the same pair may react faster in another way, and its molecules may never have been made. Each is taken as a monomer, though some, such as BH3 and many of Al's, dimerise. Formulas show which atoms are joined, and no multiple bonds.", "method": {"program": "PySCF 2.15.1, in Gaussian basis sets with density fitting. Elements beyond Kr have scalar-relativistic core potentials, and lighter ones no relativity.", "search": "The learned potential OrbMol-v2 searched each molecule's shapes, conformers and spins. It sought the path from random guesses with the bonds half made, and by drawing the free molecules together, and followed each saddle down on both sides. Isomers of one complex are taken to interconvert freely.", "structures": "The lowest few forms of each molecule and the lowest path's saddles were relaxed in ωB97X-D3(BJ), in def2-TZVP with def2-SVP on C and H. So were that path's intermediates, and the reactants' complex and the deepest one where the potential binds them by over 34 kJ/mol, in one whole spin. That functional also gave the harmonic vibrations (by finite differences), the dipoles, the Mayer bond orders and the Hirshfeld charges, whose free atoms are spherical, spin-restricted Hartree–Fock ones.", "energies": "Single points on those structures in def2-TZVPD, with no counterpoise correction. ωB97M-V is the main method, and each molecule has the spin that is lowest in it. Open shells are unrestricted, and so is a singlet saddle, pair's complex or molecule with a partly filled d shell, where ωB97X-D3(BJ) finds that lower. Those states were tested for stability only in that functional, from which the others start. The d⁰ molecules of Cr, Ru and Os were tested too, unless a doubt says otherwise, but are taken as open shells only where all four functionals prefer that by 8 kJ/mol or more, since exact exchange favours it. Other singlet molecules are restricted and untested. r²SCAN has no exact exchange, and usually puts barriers too low. Spin–orbit coupling is left out, but for the levels of free O, OH and halogen atoms, which are from separate first-order PBE0 runs in our DFT code.", "CCSD(T)": "On restricted Hartree–Fock orbitals with a frozen core, in def2-TZVPP, plus MP2's change on going to def2-QZVPP. It isn't extrapolated to a complete basis. Transition metals' outer s and p shells, and the d shells of Ga to Br and In to I, are correlated in these valence bases with no counterpoise correction, which overbinds their saddles and complexes (by up to 26 kJ/mol, or 39%, in a few tests in MP2).", "thermal_terms": "Ideal gases at 1 bar, of rigid rotors with unscaled harmonic vibrations, each in one conformer. The entropy of modes under about 100 cm⁻¹ is damped by Grimme's formula. All the methods share these terms.", "rates": "Transition-state theory from the free reactants over each saddle, with Eckart's tunnelling. That is in series with their meeting, as hard spheres 5 Å across, and with the products' parting, by detailed balance with such a meeting (or for a single product, with its falling apart at kT/h). They're forward rates, in the limit of high pressure, with any complex in a steady state. An error of 10 kJ/mol changes one eightfold at 300 °C. The shared entropies' error can be tenfold too, and isn't in the spread."}, "known_errors": ["Against measurements on small molecules, ωB97M-V missed three of our five marks. Its reaction enthalpies are off by 7 kJ/mol on average (8%) in 27 cases with no transition metal, which passed, and by 20 (24%) in 14 with one, which missed. Its 16 rates of abstraction are off threefold on average, which passed. Its 12 other rates are off twentyfold, and their changes between like cases by 106%, which missed. The worst are its only two of transition metals: Ti(NMe2)4 with NH3 is ten million times too slow, for no known reason, and Fe(CO)4 with H2, which changes spin, 20,000 times too fast. Its 20 activation energies are off by 7 kJ/mol (42%), which missed. In that order CCSD(T), which lacks that Ti case, is off by 6%, 16%, elevenfold, eightfold and 21%. Four more cases have no calculated rate. Nearly all the rates are of silanes and germanes, and none is of Mo, W, Ru, Rh or Ir, nor of an exchange between centres, a silylation, an addition to an oxo or a transfer of O.", "In 47 random cases with a rate, most of them small, a separate search from other random starts gave one over ten times higher in 1 (2%), by 300,000 times, and over ten times lower in 2.", "DFT refines only the potential's lowest saddle for a stage, unless that fails. "], "molecules": {"Mo(OH)3F3": {"spin": "singlet", "reacting_bonds": ["Mo–F 1.87 Å, order 0.88"], "charges_e": ["Mo +1.07"], "dipole_D": 2.48, "symmetry_number": 3}, "H2O": {"spin": "singlet", "reacting_bonds": ["H–O 0.96 Å, order 1.00"], "dipole_D": 2.05, "symmetry_number": 2}, "Mo(OH)4F2": {"spin": "singlet", "reacting_bonds": ["Mo–O 1.85 Å, order 1.17"], "charges_e": ["Mo +1.05"], "dipole_D": 1.56, "symmetry_number": 1}, "HF": {"spin": "singlet", "reacting_bonds": ["H–F 0.93 Å, order 0.97"], "dipole_D": 1.9, "symmetry_number": 1}}, "reaction_enthalpy_at_298_K_kJ_mol": {"ωB97M-V": 25.2, "PW6B95-D3(BJ)": 22.8, "PBE0-D3(BJ)": 22.7, "r²SCAN-D4": 28.7, "CCSD(T)": 17.5, "range": "11.2 kJ/mol, 48% of their mean size", "signs": "agree"}, "of_which_zero_point_kJ_mol": -1.1, "reaction_entropy_at_298_K_J_mol_K": 0.3, "ωB97M-V_reaction_free_energy_at_1_bar_kJ_mol": {"100 °C": 25.1, "200 °C": 25.0, "300 °C": 24.7, "400 °C": 24.3}, "paths": [{"whole_spin": "singlet", "tries": 336, "path": "The lowest found. A lower one may exist.", "stages": [{"saddle_between": "the reactants' complex and the products' complex, by descents in DFT", "imaginary_mode_cm-1": "118i", "enthalpy_over_the_free_reactants_at_298_K_kJ_mol": {"ωB97M-V": 39.2, "PW6B95-D3(BJ)": 40.4, "PBE0-D3(BJ)": 40.5, "r²SCAN-D4": 33.0, "CCSD(T)": 34.1, "range": "7.5 kJ/mol, 20% of their mean size", "signs": "agree"}, "of_which_zero_point_kJ_mol": 10.2, "entropy_at_298_K_J_mol_K": -162.7, "parting": ["Mo–F 2.46 Å, order 0.33", "H–O 1.43 Å, order 0.22"], "forming": ["Mo–O 2.06 Å, order 0.73", "H–F 1.00 Å, order 0.74"], "charge_on_the_first_reactants_atoms_e": 0.03, "structure_Å": "Mo 0.00 0.00 0.00; F -1.03 -0.54 -1.44; F -0.51 2.15 -1.08; F -0.95 -1.27 1.05; O 1.21 -1.44 0.23; H 0.81 -2.12 0.79; O 1.41 0.49 -1.07; H 2.14 -0.15 -1.19; O 0.48 1.08 1.40; H -0.23 1.55 1.87; O -1.76 0.97 0.44; H -1.32 1.92 -0.54; H -2.52 0.41 0.25"}], "lowest_complexes_found": [{"what": "the reactants' complex", "enthalpy_over_the_free_reactants_at_298_K_kJ_mol": {"ωB97M-V": -46.2, "PW6B95-D3(BJ)": -44.4, "PBE0-D3(BJ)": -48.7, "r²SCAN-D4": -49.0, "range": "4.6 kJ/mol, 10% of their mean size", "signs": "agree"}, "entropy_at_298_K_J_mol_K": -131.0, "parting": ["Mo–F 1.91 Å, order 0.74", "H–O 0.97 Å, order 0.96"], "forming": ["Mo–O 3.72 Å, order 0.00", "H–F 1.94 Å, order 0.03"], "other_bonds_between_the_two": ["H–O 1.60 Å, order 0.18"], "charge_on_the_first_reactants_atoms_e": -0.12}]}], "rates": {"°C": [100, 200, 300, 400], "log10_rate_constant_cm3_per_molecule_and_s": {"ωB97M-V": [-20.4, -19.1, -18.2, -17.6], "PW6B95-D3(BJ)": [-20.6, -19.2, -18.3, -17.6], "PBE0-D3(BJ)": [-20.6, -19.2, -18.3, -17.7], "r²SCAN-D4": [-19.5, -18.4, -17.6, -17.1], "CCSD(T)": [-19.7, -18.5, -17.7, -17.2], "range": [1.1, 0.8, 0.7, 0.6]}, "ωB97M-V_log10_chance_per_collision": [-11.1, -9.9, -9.0, -8.4], "ωB97M-V_limited_at_300_°C_by": "a saddle", "ωB97M-V_tunnelling_factor_at_the_highest_saddle": [1.0, 1.0, 1.0, 1.0]}, "run_times": ["search over shapes, conformers and spins, with the learned potential OrbMol-v2, 4 runs (2 to 11 atoms): 12 to 54 s each on 4 vCPUs (AMD EPYC, Intel Xeon).", "ωB97X-D3(BJ) relaxations and vibrations, and single points in four functionals, in PySCF, 2 runs (10 to 11 atoms): 721 to 2,176 s each on 8 vCPUs (AMD EPYC).", "ωB97X-D3(BJ) relaxations and vibrations, and single points in four functionals, in PySCF, 2 runs (2 to 3 atoms): 10 to 18 s each on 4 vCPUs (AMD EPYC).", "search for a reaction's path, with the learned potential OrbMol-v2, 2 runs (13 atoms): 513 to 596 s each on 16 vCPUs (AMD EPYC).", "ωB97X-D3(BJ) saddle search and vibrations, and single points in four functionals, in PySCF (13 atoms): 2,713 s on 8 vCPUs (AMD EPYC).", "ωB97X-D3(BJ) relaxation of a complex, its vibrations, and single points in four functionals, in PySCF (13 atoms): 1,065 s on 8 vCPUs (AMD EPYC).", "CCSD(T) in a triple-zeta basis, and MP2 in that and a quadruple-zeta one, in PySCF (13 atoms): 3,378 s on 32 vCPUs (AMD EPYC).", "CCSD(T) in a triple-zeta basis, and MP2 in that and a quadruple-zeta one, in PySCF, 2 runs (10 to 11 atoms): 1,438 to 1,996 s each on 16 vCPUs (AMD EPYC, Intel Xeon).", "CCSD(T) in a triple-zeta basis, and MP2 in that and a quadruple-zeta one, in PySCF, 2 runs (2 to 3 atoms): 4 to 5 s each on 4 vCPUs (AMD EPYC)."]}